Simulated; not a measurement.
{"formula": "Sc2Ir3Al9", "space_group": "C2/c", "property": "Bader charges", "method": {"name": "r²SCAN, with Bader's analysis of the density", "program": "our DFT code", "known_error": "In our tests on over 100 crystals, our DFT code's and VASP's mean charges of an element differed by 0.01 e in the median, and by about 0.3 e at most, in perchlorates, where our DFT code's match a calculation with all the electrons."}, "notes": ["Sites are numbered by element in the order of the structure's list, and are given only where an element's atoms differ by 0.05 e or more.", "A Bader charge is not an oxidation state: in a salt it's usually smaller, and in an alloy it also counts how the atoms share the space.", "Our own script averages the atoms' charges, and gives any maximum of the density on a bond between two like atoms of a non-metal or metalloid to those atoms.", "Electrons between the atoms, as in an electride, count as an atom's unless the density has a maximum there.", "The values leave out spin–orbit coupling."], "structure": {"cell": {"a": 12.896, "b": 7.428, "c": 10.215, "beta": 114.67}, "sites": [["Sc", "8f", 0.1687, 0.0833, 0.2497], ["Ir", "4c", 0.25, 0.25, 0], ["Ir", "8f", 0.0861, 0.2414, 0.5], ["Al", "4e", 0, 0.3675, 0.25], ["Al", "8f", 0.0583, 0.0818, 0.9243], ["Al", "8f", 0.1038, 0.4152, 0.0601], ["Al", "8f", 0.1061, 0.3129, 0.7481], ["Al", "8f", 0.2258, 0.4157, 0.426]], "relaxed_in": "r²SCAN", "starting_structure": "a guess, made by putting other elements into a known structure and scaling its cell"}, "values": {"mean_charges_e": {"Sc": 1.5, "Ir": -5.3, "Al": 1.43}, "charges_of_unlike_sites_e": {"Al1": 1.15, "Al2": 1.56, "Al3": 1.63, "Al4": 1.14, "Al5": 1.55}, "mean_basin_volumes_Å3": {"Sc": 11.8, "Ir": 39.1, "Al": 9.0}}, "ground_state": {"method": "r²SCAN", "program": "our DFT code", "energy_above_hull_meV_per_atom": 0, "magnetic_order": "none"}, "run_times": {"this_property": ["Our DFT code, r²SCAN single point with Bader charges (28 atoms, 192 k-points): 22 s on 16 vCPUs (AMD EPYC)."]}}